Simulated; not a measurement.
{"formula": "Gd3AgGeS7", "space_group": "P6_3", "property": "magnetic ground state among collinear orders", "method": {"name": "r²SCAN", "program": "dft", "known_error": "On compounds whose moments are Gd's in our tests, it told rightly whether a magnet has a net moment or is an antiferromagnet in 74 of 88, and gave a net moment to 14 of the 68 antiferromagnets. Its competing phases and elements may have used any of our builds. Put on one zero, their energies agreed within 0.13 meV per atom in nine of ten, but about one magnetic run in fifty ended in another state."}, "notes": ["The moments are spins alone, and a site's is that within a sphere whose radius is about 0.4 of its atom's shortest bond.", "The gap in r²SCAN is typically 20 to 30% too narrow, by our tests."], "caution": "Some of these results are doubtful; see the notes after them.", "values": {"magnetic_order": "ferrimagnetic", "kind_of_order_is_decided_in_this_method": false, "net_moment_μB_per_formula_unit": 7.0, "magnetisation_T": 0.32, "site_moments_μB": {"Gd": [6.98, -6.98]}, "list_of_orders": [{"order": "spins opposed in half of the Gd–Gd pairs at 4.31 Å, 7/12 at 5.53 Å and all at 5.77 Å", "energy_meV_per_magnetic_atom": -0.8}, {"order": "spins opposed in half of the Gd–Gd pairs at 4.31 Å, 1/4 at 5.53 Å and all at 5.77 Å", "energy_meV_per_magnetic_atom": -0.7}, {"order": "the ground state's order (spins opposed in 2/3 of the Gd–Gd pairs at 4.31 Å, 1/3 at 5.53 Å and none at 5.77 Å)", "energy_meV_per_magnetic_atom": -0.3}, {"order": "spins opposed in 2/3 of the Gd–Gd pairs at 4.31 Å, half at 5.53 Å and none at 5.77 Å", "energy_meV_per_magnetic_atom": -0.2}, {"order": "parallel spins", "energy_meV_per_magnetic_atom": 0}]}, "structure": {"cell": {"a": 10.116, "c": 5.771}, "sites": [["Ag", "2a", 0, 0, 0], ["Gd", "6c", 0.1294, 0.3602, 0.4217], ["Ge", "2b", "1/3", "2/3", 0.8359], ["S", "2b", "1/3", "2/3", 0.2141], ["S", "6c", 0.1013, 0.2724, 0.9505], ["S", "6c", 0.1042, 0.5835, 0.6769]], "relaxed_in": "r²SCAN", "starting_structure": "a guess, made by putting other elements into another crystal's structure, and relaxing or resizing it with learned potentials"}, "ground_state": {"method": "r²SCAN", "program": "dft", "energy_above_hull_meV_per_atom": 0}, "notes_on_the_results": {"notes": ["By their coarse meshes of k-points, the list's energies can be several meV off.", "The lowest orders that were compared lie within 1 meV per magnetic atom of each other, so in this method the crystal would order only below about 10 K, if at all, unless other pairs of spins couple more strongly.", "The magnetic order is undecided, since the lowest states are too close to rank with confidence. One of them has opposed spins and no net moment, and the values are for another. Spins are opposed in 2/3 of the Gd–Gd pairs at 4.31 Å and in 2/3 at 4.73 Å. The pairs that S bridges at over 140° are Gd–S–Gd at 5.53 Å (142 to 147°), 1/3 opposed; and Gd–S–Gd at 5.77 Å (149°), all parallel.", "No state is clearly lower than this one, of those found from 13 collinear starts. The list's distances and energies, per Gd, are from rougher runs with fewer k-points, on the structure relaxed from parallel spins. With the full k-points, and relaxed only where that promised a gain, this state lies 0.2 meV per Gd below parallel spins. Relaxing this order promised next to no gain, so its structure is the one to which the parallel start relaxed. In the rougher runs, an opposed order at −0.2 meV per Gd has a gap in r²SCAN that is 0.16 eV wider than parallel spins'. The list leaves out further states, from −0.2 up."]}}